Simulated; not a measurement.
{"formula": "InNb4S8", "space_group": "P6_3/mmc", "property": "plasma frequency and Fermi velocity", "method": {"name": "r²SCAN", "program": "The DFT code and BoltzTraP2 26.3.1", "known_error": "In our tests on 28 metals, its plasma frequencies missed the measured ones by 13% in the median and were mostly too high, most of all in the magnets Fe and FeSn, at 1.7 and 2.6 times the measured."}, "notes": ["BoltzTraP2 interpolated the bands from 240 irreducible k-points. The sums over the Fermi surface are at 300 K, without spin–orbit coupling. The plasma frequency is Drude's, unscreened. All electrons are taken to have one mean free path λ, which isn't calculated. Correlations that make electrons heavier are left out."], "caution": "The crystal's structure or ground state is in some doubt; see the notes after the results.", "structure": {"cell": {"a": 6.742, "c": 13.124}, "sites": [["In", "2a", 0, 0, 0], ["Nb", "2b", 0, 0, 0.25], ["Nb", "6h", 0.4934, 0.9868, 0.25], ["S", "4f", "1/3", "2/3", 0.129], ["S", "12k", 0.1692, 0.3384, 0.6325]], "relaxed_in": "r²SCAN", "starting_structure": "a guess, made by putting other elements into another crystal's structure, and relaxing or resizing it with learned potentials"}, "values": {"plasma_frequency_eV": 2.05, "rms_fermi_velocity_1e5_m_per_s": 3.2, "resistivity_times_mean_free_path_1e-16_ohm_m2": 39.4, "lowest_plasma_frequency_eV": 1.99, "highest_plasma_frequency_eV": 2.08, "resistivity_times_mean_free_path_along_best_axis_1e-16_ohm_m2": 34.7, "resistivity_times_mean_free_path_along_worst_axis_1e-16_ohm_m2": 54.3}, "ground_state": {"method": "r²SCAN", "program": "dft", "energy_above_hull_meV_per_atom": 0, "magnetic_order": "none"}, "notes_on_the_results": {"notes": ["The plasma frequency is 2.08 eV in the ab plane and 1.99 along c, with a root mean square of 2.05. On their own k-mesh, these sums have 0.31 states per eV and atom at the Fermi level.", "The resistivity times λ is 34.7 × 10⁻¹⁶ Ω m² in the ab plane and 54.3 along c, with a harmonic mean of 39.4.", "The remaining notes are on the crystal's structure and ground state.", "Learned potentials relaxed some other structures of this formula and put them higher, and DFT didn't calculate them, so one may still be lower."]}, "run_times": {"this_property": ["r²SCAN single point with band energies, 7 runs (26 atoms, 108 k-points): from 14 s (bands at 24 k-points) to 80 s (bands at 320 k-points) on 16 vCPUs (AMD EPYC), summing to 5.2 min.", "BoltzTraP2, band interpolation and Boltzmann transport, 4 runs (26 atoms, 7 bands): from 2 s (24 irreducible k-points) to 3 s (240 irreducible k-points) on 4 vCPUs (Intel Xeon), summing to 9 s.", "Together these used 85 vCPU-minutes."]}}